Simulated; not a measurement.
{"series": "Wet etching by OH⁻, with 4 further water molecules: MH–H with two M′H₃ groups", "what_changes": "the elements M and M′", "about": "These values are gathered from the members' own records, and the series may have further members that aren't given here. A pair of members is compared in the methods that have both. The methods disagree on it if two put it in opposite orders, each by more than any stated margin, and it's otherwise too close to tell if one is within that margin. Signs are counted likewise. A percentage is null where the mean size is within the margin. Agreement between methods doesn't show that they're right.", "quantities": [{"quantity": "the free-energy barrier at 25 °C, in kJ/mol, as the largest rise from the separate reactants, their complex or an intermediate", "methods_and_checks": ["Each cluster is a free molecule, whose name gives the bond that breaks after a dash, or as atoms 1 and 2 of its SMILES, and one step's rate isn't a film's etch rate. The functionals' values are def2-TZVPD single points by PySCF 2.15.1, in SMD water unless another continuum is named, on B3LYP-D4's structures, which a learned potential proposed, and with B3LYP-D4's vibrations. Any CCSD(T) is Psi4 1.11's DLPNO, with MP2's correction to the basis limit and ωB97M-V's solvation. The separate reactants are the cluster alone, and the etchant with its waters, each at 1 mol/L but for water, which is pure. Every method's barrier is along the path whose top is the lowest found by ωB97M-V, though it may start from a minimum beside that path, and every method's highest free energy is on that same path, which needn't be the lowest by the other methods. These calculations missed their check against measurements. ωB97M-V's barriers are 13 kJ/mol (17%) off on average for molecules in water, and order 49 of 53 clearly different pairs rightly, but its differences are about as far off as the measured ones are large. Against films' etch rates it's 27 kJ/mol (30%) off for Si, Ge and their compounds, and 44 (54%) too low for metals' oxides. It orders only 24 of 35 clear pairs of films rightly, and wrongly makes nitride faster than silica in dilute HF, and Ge slower than Si in H₂O₂.", "Water's own path also runs in such a bath, so a barrier above water's doesn't mean that this etchant slows the step."], "members": [{"member": "SiH(SiH₃)₂–H", "note": "Associative.", "ωB97M-V": 75.6, "PBE0-D3(BJ)": 69.7, "r²SCAN-D4": 70.0, "LC-ωPBE-D3(BJ)": 81.9, "CCSD(T)": 88.7, "ωB97M-V in C-PCM": 69.8}, {"member": "GeH(GeH₃)₂–H", "note": "Direct.", "ωB97M-V": 125.8, "PBE0-D3(BJ)": 126.3, "r²SCAN-D4": 125.7, "LC-ωPBE-D3(BJ)": 130.5, "ωB97M-V in C-PCM": 127.3}], "agreement": {"margin": 4.0, "all methods": {"on_each_member's_sign": {"agree": 2, "disagree": 0}, "on_each_pair's_order": {"agree": 1, "disagree": 0}}, "PBE0-D3(BJ) against ωB97M-V": {"on_each_member's_sign": {"agree": 2, "disagree": 0}, "on_each_pair's_order": {"agree": 1, "disagree": 0}, "mean_difference": -2.7, "mean_absolute_difference_as_percent_of_the_mean_size": 3.2, "mean_absolute_difference_in_changes_between_members_as_percent_of_their_mean_size": 12.7}, "r²SCAN-D4 against ωB97M-V": {"on_each_member's_sign": {"agree": 2, "disagree": 0}, "on_each_pair's_order": {"agree": 1, "disagree": 0}, "mean_difference": -2.85, "mean_absolute_difference_as_percent_of_the_mean_size": 2.8, "mean_absolute_difference_in_changes_between_members_as_percent_of_their_mean_size": 11.0}, "LC-ωPBE-D3(BJ) against ωB97M-V": {"on_each_member's_sign": {"agree": 2, "disagree": 0}, "on_each_pair's_order": {"agree": 1, "disagree": 0}, "mean_difference": 5.5, "mean_absolute_difference_as_percent_of_the_mean_size": 5.5, "mean_absolute_difference_in_changes_between_members_as_percent_of_their_mean_size": 3.2}, "ωB97M-V in C-PCM against ωB97M-V": {"on_each_member's_sign": {"agree": 2, "disagree": 0}, "on_each_pair's_order": {"agree": 1, "disagree": 0}, "mean_difference": -2.15, "mean_absolute_difference_as_percent_of_the_mean_size": 3.6, "mean_absolute_difference_in_changes_between_members_as_percent_of_their_mean_size": 14.5}}}, {"quantity": "the path's highest free energy above the separate reactants at 25 °C, in kJ/mol", "methods_and_checks": ["Each cluster is a free molecule, whose name gives the bond that breaks after a dash, or as atoms 1 and 2 of its SMILES, and one step's rate isn't a film's etch rate. The functionals' values are def2-TZVPD single points by PySCF 2.15.1, in SMD water unless another continuum is named, on B3LYP-D4's structures, which a learned potential proposed, and with B3LYP-D4's vibrations. Any CCSD(T) is Psi4 1.11's DLPNO, with MP2's correction to the basis limit and ωB97M-V's solvation. The separate reactants are the cluster alone, and the etchant with its waters, each at 1 mol/L but for water, which is pure. Every method's barrier is along the path whose top is the lowest found by ωB97M-V, though it may start from a minimum beside that path, and every method's highest free energy is on that same path, which needn't be the lowest by the other methods. These calculations missed their check against measurements. ωB97M-V's barriers are 13 kJ/mol (17%) off on average for molecules in water, and order 49 of 53 clearly different pairs rightly, but its differences are about as far off as the measured ones are large. Against films' etch rates it's 27 kJ/mol (30%) off for Si, Ge and their compounds, and 44 (54%) too low for metals' oxides. It orders only 24 of 35 clear pairs of films rightly, and wrongly makes nitride faster than silica in dilute HF, and Ge slower than Si in H₂O₂.", "Water's own path also runs in such a bath, so a barrier above water's doesn't mean that this etchant slows the step."], "members": [{"member": "SiH(SiH₃)₂–H", "ωB97M-V": 75.6, "PBE0-D3(BJ)": 69.7, "r²SCAN-D4": 70.0, "LC-ωPBE-D3(BJ)": 81.9, "CCSD(T)": 88.7, "ωB97M-V in C-PCM": 69.8}, {"member": "GeH(GeH₃)₂–H", "ωB97M-V": 125.8, "PBE0-D3(BJ)": 126.3, "r²SCAN-D4": 125.7, "LC-ωPBE-D3(BJ)": 130.5, "ωB97M-V in C-PCM": 127.3}], "agreement": {"margin": 4.0, "all methods": {"on_each_member's_sign": {"agree": 2, "disagree": 0}, "on_each_pair's_order": {"agree": 1, "disagree": 0}}, "PBE0-D3(BJ) against ωB97M-V": {"on_each_member's_sign": {"agree": 2, "disagree": 0}, "on_each_pair's_order": {"agree": 1, "disagree": 0}, "mean_difference": -2.7, "mean_absolute_difference_as_percent_of_the_mean_size": 3.2, "mean_absolute_difference_in_changes_between_members_as_percent_of_their_mean_size": 12.7}, "r²SCAN-D4 against ωB97M-V": {"on_each_member's_sign": {"agree": 2, "disagree": 0}, "on_each_pair's_order": {"agree": 1, "disagree": 0}, "mean_difference": -2.85, "mean_absolute_difference_as_percent_of_the_mean_size": 2.8, "mean_absolute_difference_in_changes_between_members_as_percent_of_their_mean_size": 11.0}, "LC-ωPBE-D3(BJ) against ωB97M-V": {"on_each_member's_sign": {"agree": 2, "disagree": 0}, "on_each_pair's_order": {"agree": 1, "disagree": 0}, "mean_difference": 5.5, "mean_absolute_difference_as_percent_of_the_mean_size": 5.5, "mean_absolute_difference_in_changes_between_members_as_percent_of_their_mean_size": 3.2}, "ωB97M-V in C-PCM against ωB97M-V": {"on_each_member's_sign": {"agree": 2, "disagree": 0}, "on_each_pair's_order": {"agree": 1, "disagree": 0}, "mean_difference": -2.15, "mean_absolute_difference_as_percent_of_the_mean_size": 3.6, "mean_absolute_difference_in_changes_between_members_as_percent_of_their_mean_size": 14.5}}}]}